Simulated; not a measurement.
{"formula": "Eu(H2PO4)2·H2O", "space_group": "P-1", "property": "effective masses", "method": {"name": "r²SCAN+rVV10 without spin–orbit coupling or phonons, as the bare bands' conductivity masses, averaged over each edge's carriers at 300 K", "program": "The DFT code and BoltzTraP2 26.3.1", "known_error": "We have no test on magnets or on bands as narrow as its holes', whose masses depend strongly on the functional, and whose real carriers often hop as small polarons."}, "notes": ["A carrier's mass is the harmonic mean over directions.", "The distance to the next band is the least at one k-point, among the states within 0.1 eV of the edge.", "A density-of-states mass is that of one band with both spins which would hold as many carriers.", "Spin–orbit coupling on its heavy atoms can change the masses markedly.", "The moments are held in their order, which a real crystal may have lost at 300 K. Another order, even of nearly the same energy, can halve or double a heavy mass.", "Values are capped at 50 mₑ. A heavier mass is only rough, and the interpolation's noise can make it far too light.", "r²SCAN+rVV10 puts europium's filled 4f states too high, so the holes here may be theirs where a real crystal's aren't.", "Coordinates of k are in the reciprocal axes of the conventional cell.", "The remaining notes are on the crystal's structure and ground state.", "r²SCAN can make the volume of a compound of divalent Eu 5% too small.", "r²SCAN puts europium's filled 4f states too high, so the real gap may be much wider than r²SCAN's.", "r²SCAN+rVV10 can choose the wrong magnetic order, or give one to a crystal that really has none."], "caution": "Some of these results are doubtful; see the notes after them.", "values": {"electron_mass_mₑ": 0.56, "electron_masses_by_direction_mₑ": {"at 8° from a": 0.53, "at 11° from the normal to the ac plane": 0.55, "at 8° from the normal to the ab plane": 0.61}, "electron_mass_within_layers_mₑ": 0.54, "electron_density_of_states_mass_mₑ": 0.36, "effective_density_of_conduction_states_at_300_K_per_cm3": 5.5e+18, "conduction_bottom_at": "Γ", "distance_to_the_next_conduction_band_of_its_spin_eV": 1.05, "distance_to_the_conduction_bottom_of_the_other_spin_eV": 0.07, "hole_mass_mₑ": "over 50", "hole_masses_by_direction_mₑ": {"at 10° from [110]": "over 50", "at 20° from a": "over 50", "normal to the ab plane": "over 50"}, "hole_mass_within_layers_mₑ": "over 50", "hole_density_of_states_mass_mₑ": 43, "effective_density_of_valence_states_at_300_K_per_cm3": 7.1e+21, "valence_top_at": "zone-boundary point k = (0, 0, 0.5)", "distance_to_the_next_valence_band_of_its_spin_eV": 0.0, "distance_to_the_valence_top_of_the_other_spin_eV": "over 3"}, "structure": {"cell": {"a": 5.698, "b": 6.267, "c": 12.134, "alpha": 93.93, "beta": 95.4, "gamma": 113.23}, "sites": [["Eu", "2i", 0.0369, 0.2778, 0.1106], ["H", "2i", 0.0279, 0.6445, 0.3199], ["H", "2i", 0.0391, 0.2081, 0.4895], ["H", "2i", 0.1874, 0.6019, 0.6829], ["H", "2i", 0.3192, 0.4202, 0.7854], ["H", "2i", 0.3473, 0.8004, 0.5208], ["H", "2i", 0.4347, 0.0394, 0.2023], ["P", "2i", 0.274, 0.1105, 0.3793], ["P", "2i", 0.4703, 0.2204, 0.8985], ["O", "2i", 0.0924, 0.4902, 0.732], ["O", "2i", 0.1526, 0.272, 0.4315], ["O", "2i", 0.1801, 0.8774, 0.4277], ["O", "2i", 0.2228, 0.0912, 0.2541], ["O", "2i", 0.2422, 0.1642, 0.9612], ["O", "2i", 0.2623, 0.68, 0.0387], ["O", "2i", 0.4124, 0.9808, 0.826], ["O", "2i", 0.424, 0.7598, 0.5894], ["O", "2i", 0.4832, 0.4072, 0.8146]], "relaxed_in": "r²SCAN+rVV10", "starting_structure": "a guess, made by putting other elements into another crystal's structure, and relaxing or resizing it with learned potentials"}, "ground_state": {"method": "r²SCAN+rVV10", "program": "dft", "energy_above_hull_meV_per_atom": 15, "magnetic_order": "ferromagnetic", "kind_of_order_is_decided_in_this_method": false}, "notes_on_the_results": {"notes": ["The valence band comes within 0.02 eV of its top at Γ too.", "Holes, whose edge lies at the zone-boundary point k = (0, 0, 0.5): 560 mₑ at 10° from [110], 1300 at 20° from a and 32000 normal to the ab plane, with a harmonic mean of 1200. Within the layers the mass runs from 560 mₑ at 10° from [110] to 1300 at 20° from a, with a harmonic mean of 780. Their band comes within 0.02 eV of that edge at Γ, where the gap counts as direct. Their density-of-states mass, that of one band with both spins which would hold as many carriers as all their valleys do, is 43.0 mₑ. At the edge's own wavevector, the next band of its spin lies 0.02 eV lower. Among the states within 0.1 eV of the edge, that vertical distance falls to zero. The other spin's edge lies about 5.74 eV lower.", "The gap of these bands, 0.27 eV, is well under HSE06's, 2.66, so their edges may be other states than the real ones, or have other shapes.", "The remaining notes are on the crystal's structure and ground state.", "The magnetic order is undecided, since the lowest states are too close to rank with confidence."]}, "run_times": {"this_property": ["r²SCAN+rVV10 single point with band energies, 5 runs (36 atoms, 120 k-points, spin-polarised): from 85 s (bands at 82 k-points) to 2.3 min (bands at 230 k-points) on 16 vCPUs (Intel Xeon), summing to 10 min.", "BoltzTraP2, band interpolation and Boltzmann transport (36 atoms, 16 bands, 413 irreducible k-points): 10 s on 4 vCPUs (AMD EPYC).", "Together these used 2.8 vCPU-hours."]}}